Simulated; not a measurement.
{"formula": "GeTaF7", "space_group": "P2_1", "property": "band gap", "method": {"name": "HSE06, without phonons or spin–orbit coupling, but for the values that name the coupling", "program": "dft", "known_error": "We have no test on such crystals, and in our tests on other compounds of early transition metals HSE06 was usually wider than the measured gap, mostly an edge of absorption, by 0.4 to 1.0 eV."}, "notes": ["HSE06's band edges were sought on its k-mesh, at points where the ground state's bands lie at or near their edges, and where its own levels pointed to a narrower gap. So a place that symmetry doesn't fix is usually taken from those bands, and is only rough.", "The change that spin–orbit coupling makes to the gap is from HSE06 made self-consistent with it.", "Coordinates of k are in the reciprocal axes of the conventional cell."], "values": {"band_gap_eV": 5.77, "gap_type": "indirect", "valence_top_at": "near k = (0.05, 0.14, −0.42)", "conduction_bottom_at": "near k = (0.46, 0, −0.39)", "least_direct_gap_eV": 5.88, "least_direct_gap_at": "near k = (0.18, 0.09, −0.34)", "band_gap_with_spin_orbit_eV": 5.69, "least_direct_gap_with_spin_orbit_eV": 5.81}, "structure": {"cell": {"a": 4.871, "b": 7.359, "c": 6.556, "beta": 93.13}, "sites": [["Ge", "2a", 0.0981, 0, 0.1735], ["Ta", "2a", 0.4568, 0.4606, 0.2991], ["F", "2a", 0.1553, 0.4478, 0.4634], ["F", "2a", 0.1969, 0.6088, 0.137], ["F", "2a", 0.2188, 0.2554, 0.1529], ["F", "2a", 0.306, 0.7593, 0.6815], ["F", "2a", 0.3282, 0.1691, 0.6996], ["F", "2a", 0.3783, 0.9759, 0.403], ["F", "2a", 0.3959, 0.9479, -0.0052]], "relaxed_in": "r²SCAN+rVV10", "starting_structure": "a guess, made by putting other elements into another crystal's structure, and relaxing or resizing it with learned potentials"}, "ground_state": {"method": "r²SCAN+rVV10", "program": "dft", "energy_above_hull_meV_per_atom": 0, "band_gap_eV": 4.76, "band_gap_with_spin_orbit_eV": 4.67, "magnetic_order": "none"}, "run_times": {"this_property": ["HSE06 single point with band energies, 2 runs (18 atoms): 33 s (20 k-points, bands at 3 k-points) and 36 s (24 k-points, bands at 7 k-points) on 16 vCPUs (AMD EPYC).", "HSE06+SOC single point with band energies (18 atoms, 20 k-points, bands at 3 k-points): 3.4 min on 16 vCPUs (AMD EPYC).", "Together these used 73 vCPU-minutes."]}}